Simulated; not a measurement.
{"formula": "Fr2PtP2", "space_group": "Cmcm", "property": "effective masses", "method": {"name": "r²SCAN+rVV10 without spin–orbit coupling or phonons, as the bare bands' conductivity masses, averaged over each edge's carriers at 300 K", "program": "The DFT code and BoltzTraP2 26.3.1", "known_error": "In our tests against HSE06 with spin–orbit coupling, r²SCAN's mean masses were 8% off for the electrons of 12 semiconductors and 13% off for the holes of nine, which were mostly too light."}, "notes": ["A carrier's mass is the harmonic mean over directions.", "The distance to the next band is the least at one k-point, among the states within 0.1 eV of the edge.", "Coordinates of k are in the reciprocal axes of the conventional cell.", "The remaining notes are on the crystal's structure and ground state.", "Nearly all the compounds of Fr from which the hull is built are copies of like elements' compounds, so a missing competing phase is likelier than usual."], "caution": "Some of these results are doubtful; see the notes after them.", "values": {"electron_mass_mₑ": 0.65, "electron_masses_by_direction_mₑ": {"along a": 0.54, "along b": 0.71, "along c": 0.73}, "electron_density_of_states_mass_mₑ": 1.5, "effective_density_of_conduction_states_at_300_K_per_cm3": 4.8e+19, "conduction_bottom_at": "near k = (0.37, 1, 0.28)", "distance_to_the_next_conduction_band_eV": 0.41, "hole_mass_mₑ": 0.94, "hole_masses_by_direction_mₑ": {"along c": 0.32, "along a": 12, "along b": 37}, "hole_density_of_states_mass_mₑ": 3.2, "effective_density_of_valence_states_at_300_K_per_cm3": 1.4e+20, "valence_top_at": "Γ", "distance_to_the_next_valence_band_eV": 0.52}, "structure": {"cell": {"a": 6.906, "b": 14.955, "c": 6.323}, "sites": [["Fr", "4c", 0, 0.2135, 0.25], ["Fr", "4c", 0, 0.5848, 0.25], ["Pt", "4a", 0, 0, 0], ["P", "8g", 0.158, 0.9037, 0.25]], "relaxed_in": "r²SCAN+rVV10", "starting_structure": "a guess, made by putting other elements into another crystal's structure, with its cell estimated from like compounds, by learned potentials and a fit to DFT's volumes"}, "ground_state": {"method": "r²SCAN+rVV10", "program": "dft", "energy_above_hull_meV_per_atom": 0, "magnetic_order": "none"}, "notes_on_the_results": {"notes": ["HSE06 puts the valence top at zone-boundary point k = (0, 0, 0.5), so the holes' masses may differ from these.", "The remaining notes are on the crystal's structure and ground state.", "At its size, the gap in r²SCAN+rVV10 is typically 20 to 40% too narrow, by our tests, and can be under half the real one."]}, "run_times": {"this_property": ["r²SCAN+rVV10 single point with band energies, 2 runs (10 atoms, 36 k-points): 22 s (bands at 1 k-point) and 87 s (bands at 36 k-points) on 4 vCPUs (Intel Xeon).", "r²SCAN+rVV10 single point with band energies, 5 runs (10 atoms, 36 k-points): from 23 s (bands at 250 k-points) to 44 s (bands at 320 k-points) on 16 vCPUs, summing to 3.0 min.", "BoltzTraP2, band interpolation and Boltzmann transport (10 atoms, 4 bands, 721 irreducible k-points): 13 s on 4 vCPUs (AMD EPYC).", "Together these used 57 vCPU-minutes."]}}